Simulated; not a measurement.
{"series": "Adsorption of the radicals CH3, NH2, OH and F on Si₀.₅Ge₀.₅(100), with OH on each dimer's Si and H on its Ge, on alternate sides of the row", "what_changes": "the element", "about": "These values are gathered from the members' own records, and the series may have further members that aren't given here. A pair of members is compared in the methods that have both. The methods disagree on it if two put it in opposite orders, each by more than any stated margin, and it's otherwise too close to tell if one is within that margin. Signs are counted likewise. A percentage is null where the mean size is within the margin. Agreement between methods doesn't show that they're right.", "quantities": [{"quantity": "adsorption energy, in eV", "methods_and_checks": ["Plane-wave PAW DFT, with one adsorbate in a periodic slab's cell. A learned potential proposed the poses, r²SCAN+rVV10 relaxed the best, and the other functionals took its lowest structure, which they relaxed again on metals and left as it was elsewhere, so another form may be lower in them. Each value is for the lowest structure found in which the adsorbate stays whole, counted from the clean slab and the free adsorbate, and is negative for binding. A member that reacted in every start, or in effect in its lowest structure, is missing. Reactions weren't searched for and no barrier was calculated, so a member with no remark on a lower product may be only metastable too. Members can also differ in their cell, as each one's coverage shows, and unlike surfaces in their slab's thickness and in how fully they're ended."], "members": [{"member": "NH2", "note": "0.8 per nm²; N bonded to the surface's Si at 1.72 Å, with 1 Ge–Si bond of the slab opened; the search also met a lower product of a reaction, at -2.32 eV in r²SCAN+rVV10; its class is unchecked against measurements", "r²SCAN+rVV10": -2.14, "rev-vdW-DF2": -2.2, "RPBE-D3": -2.03, "HSE06-D3": -2.14, "ωB97M-V": -2.26}, {"member": "OH", "note": "0.8 per nm²; O bonded to the surface's Si at 1.65 Å, with 1 Ge–Si bond of the slab opened, reaching below the outermost atoms; its class is unchecked against measurements", "r²SCAN+rVV10": -3.14, "rev-vdW-DF2": -3.2, "RPBE-D3": -2.96, "HSE06-D3": -3.02, "ωB97M-V": -3.12}, {"member": "F", "note": "0.8 per nm²; F bonded to the surface's Si at 1.61 Å, with 1 Ge–Si bond of the slab opened, reaching below the outermost atoms; its class is unchecked against measurements", "r²SCAN+rVV10": -4.28, "rev-vdW-DF2": -4.37, "RPBE-D3": -4.08, "HSE06-D3": -4.04, "ωB97M-V": -4.16}], "agreement": {"margin": 0.05, "all methods": {"on_each_member's_sign": {"agree": 3, "disagree": 0}, "on_each_pair's_order": {"agree": 3, "disagree": 0}}, "rev-vdW-DF2 against r²SCAN+rVV10": {"on_each_member's_sign": {"agree": 3, "disagree": 0}, "on_each_pair's_order": {"agree": 3, "disagree": 0}, "mean_difference": -0.07, "mean_absolute_difference_as_percent_of_the_mean_size": 2.2, "mean_absolute_difference_in_changes_between_members_as_percent_of_their_mean_size": 1.4}, "RPBE-D3 against r²SCAN+rVV10": {"on_each_member's_sign": {"agree": 3, "disagree": 0}, "on_each_pair's_order": {"agree": 3, "disagree": 0}, "mean_difference": 0.163, "mean_absolute_difference_as_percent_of_the_mean_size": 5.1, "mean_absolute_difference_in_changes_between_members_as_percent_of_their_mean_size": 4.2}, "HSE06-D3 against r²SCAN+rVV10": {"on_each_member's_sign": {"agree": 3, "disagree": 0}, "on_each_pair's_order": {"agree": 3, "disagree": 0}, "mean_difference": 0.12, "mean_absolute_difference_as_percent_of_the_mean_size": 3.8, "mean_absolute_difference_in_changes_between_members_as_percent_of_their_mean_size": 11.2}, "ωB97M-V against r²SCAN+rVV10": {"on_each_member's_sign": {"agree": 3, "disagree": 0}, "on_each_pair's_order": {"agree": 3, "disagree": 0}, "mean_difference": 0.00667, "mean_absolute_difference_as_percent_of_the_mean_size": 2.7, "mean_absolute_difference_in_changes_between_members_as_percent_of_their_mean_size": 11.2}}}]}